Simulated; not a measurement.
{"series": "The slip by 1/6[1 1 -2] on (1 1 1), in the glide set in zinc-blende InAs, by free carriers", "what_changes": "the free carriers", "about": "These values are gathered from the members' own records, and the series may have further members that aren't given here. A pair of members is compared in the methods that have both. The methods disagree on it if two put it in opposite orders, each by more than any stated margin, and it's otherwise too close to tell if one is within that margin. Signs are counted likewise. A percentage is null where the mean size is within the margin. Agreement between methods doesn't show that they're right.", "quantities": [{"quantity": "the highest energy on the straight path, in mJ/m²", "methods_and_checks": [{"for": ["10×10²⁰ free electrons per cm³", "2×10²⁰ free electrons per cm³", "2×10²⁰ free holes per cm³", "10×10²⁰ free holes per cm³"], "about": "r²SCAN relaxed a member in the DFT code, with plane waves and PAW, and any other functional is a single point on that structure, scaled to its own volume but for HSE06 and TASK. The carriers have a uniform background of opposite charge in place of dopants, in the neutral crystal's lattice. The smearing weakens their binding, and a deep level can draw only on the carriers of this short cell. The energy of slip hasn't been checked against measurements. The effect of strain or of carriers hasn't been checked against measurements."}, {"for": ["none"], "about": "r²SCAN relaxed a member in the DFT code, with plane waves and PAW, and any other functional is a single point on that structure, scaled to its own volume but for HSE06 and TASK. The energy of slip hasn't been checked against measurements."}], "members": [{"member": "10×10²⁰ free electrons per cm³", "note": "In HSE06 the DFT code warned of gap_may_close. That is a numerical caution on a cell with little or no gap, and not a finding.", "r2SCAN": 1026.0, "HSE06": 1034.0, "PBEsol": 1026.0, "LDA": 1086.0}, {"member": "2×10²⁰ free electrons per cm³", "note": "In HSE06 the DFT code warned of gap_may_close. That is a numerical caution on a cell with little or no gap, and not a finding.", "r2SCAN": 1043.0, "HSE06": 1051.0, "PBEsol": 1037.0, "LDA": 1099.0}, {"member": "none", "note": "In HSE06 the DFT code warned of gap_may_close. That is a numerical caution on a cell with little or no gap, and not a finding.", "r2SCAN": 1044.0, "HSE06": 1054.0, "PBEsol": 1031.0, "LDA": 1094.0}, {"member": "2×10²⁰ free holes per cm³", "note": "In HSE06 the DFT code warned of gap_may_close. That is a numerical caution on a cell with little or no gap, and not a finding.", "r2SCAN": 986.0, "HSE06": 990.0, "PBEsol": 979.0, "LDA": 1041.0}, {"member": "10×10²⁰ free holes per cm³", "note": "In HSE06 the DFT code warned of gap_may_close. That is a numerical caution on a cell with little or no gap, and not a finding.", "r2SCAN": 847.0, "HSE06": 819.0, "PBEsol": 846.0, "LDA": 910.0}], "agreement": {"margin": 5.0, "all methods": {"on_each_member's_sign": {"agree": 5, "disagree": 0}, "on_each_pair's_order": {"agree": 8, "disagree": 0, "too_close_to_tell": 2}}, "HSE06 against r2SCAN": {"on_each_member's_sign": {"agree": 5, "disagree": 0}, "on_each_pair's_order": {"agree": 9, "disagree": 0, "too_close_to_tell": 1}, "mean_difference": 0.4, "mean_absolute_difference_as_percent_of_the_mean_size": 1.2, "mean_absolute_difference_in_changes_between_members_as_percent_of_their_mean_size": 17.7}, "PBEsol against r2SCAN": {"on_each_member's_sign": {"agree": 5, "disagree": 0}, "on_each_pair's_order": {"agree": 8, "disagree": 0, "too_close_to_tell": 2}, "mean_difference": -5.4, "mean_absolute_difference_as_percent_of_the_mean_size": 0.5, "mean_absolute_difference_in_changes_between_members_as_percent_of_their_mean_size": 7.1}, "LDA against r2SCAN": {"on_each_member's_sign": {"agree": 5, "disagree": 0}, "on_each_pair's_order": {"agree": 9, "disagree": 0, "too_close_to_tell": 1}, "mean_difference": 56.8, "mean_absolute_difference_as_percent_of_the_mean_size": 5.7, "mean_absolute_difference_in_changes_between_members_as_percent_of_their_mean_size": 6.9}}}]}